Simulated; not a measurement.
{"series": "Single impacts of Cl on a rearranged form of bare β-Si₃N₄(0001), along the normal, aimed at a point 0.1 Å from the highest Si atom", "what_changes": "the impact's energy", "about": "These values are gathered from the members' own records, and the series may have further members that aren't given here. A pair of members is compared in the methods that have both. The methods disagree on it if two put it in opposite orders, each by more than any stated margin, and it's otherwise too close to tell if one is within that margin. Signs are counted likewise. A percentage is null where the mean size is within the margin. Agreement between methods doesn't show that they're right.", "quantities": [{"quantity": "the share of its energy that the projectile takes away, in %", "methods_and_checks": ["Each value is from one trajectory of a neutral atom into a slab at rest, by Born–Oppenheimer dynamics in VASP in the functional that is named. It hasn't been checked against measurements. The periodic cells are small, which can change what leaves and the damage. Such cells were tested against much larger ones with Ar, on a learned potential. Where either cell lost an atom off its top, both lost as many in about 70%. The counts of broken bonds differed by 28% of their mean. Bonds are judged by distance."], "members": [{"member": "5 eV", "note": "In r²SCAN: The Cl stays, and once relaxed lies 1.7 Å above the host's top, bonded to 1 Si (2.16 Å). Nothing leaves within 251 fs. Once relaxed, the slab's remaining atoms are within 0.4 Å of their places, and no bond between them is broken or new.", "r²SCAN": 0.0}, {"member": "25 eV", "note": "In r²SCAN: The Cl stays, and once relaxed lies 1.0 Å above the host's top, bonded to 1 Si (2.00 Å). Nothing leaves within 304 fs. Once relaxed, atoms of the slab that have moved by over 1 Å: 1 Si and 1 N (the deepest began 0.7 Å beneath the host's top). The furthest move is 2.80 Å. Bonds between its remaining atoms that are broken: 2 Si–N. New ones: 1 Si–N (1.86 Å).", "r²SCAN": 0.0, "PBEsol": 0.0, "RPBE": 0.0}]}, {"quantity": "the projectile's greatest depth beneath the host's highest atom, in Å", "methods_and_checks": ["Each value is from one trajectory of a neutral atom into a slab at rest, by Born–Oppenheimer dynamics in VASP in the functional that is named. It hasn't been checked against measurements."], "members": [{"member": "5 eV", "r²SCAN": -1.08}, {"member": "25 eV", "r²SCAN": -0.64, "PBEsol": -0.62, "RPBE": -0.6}]}, {"quantity": "the greatest kinetic energy of any of the slab's atoms, in eV", "methods_and_checks": ["Each value is from one trajectory of a neutral atom into a slab at rest, by Born–Oppenheimer dynamics in VASP in the functional that is named. It hasn't been checked against measurements."], "members": [{"member": "5 eV", "r²SCAN": 2.25}, {"member": "25 eV", "r²SCAN": 13.82, "PBEsol": 14.77, "RPBE": 14.02}]}, {"quantity": "the potential energy at the step with the greatest force on the projectile, in eV", "methods_and_checks": ["Single points in VASP on structures from one r²SCAN trajectory for each member, counted from the slab at rest and the projectile far away. All the methods share those structures, and what an impact leaves is partly chance, so their agreement doesn't make a jump between members a trend. No such energy has been checked against a measurement."], "members": [{"member": "5 eV", "r²SCAN": 2.86, "r²SCAN+rVV10": 2.73, "PBEsol": 2.55, "RPBE": 3.39}, {"member": "25 eV", "r²SCAN": 13.92, "r²SCAN+rVV10": 13.79, "PBEsol": 13.35, "RPBE": 14.59}], "agreement": {"margin": 0.2, "all methods": {"on_each_member's_sign": {"agree": 2, "disagree": 0}, "on_each_pair's_order": {"agree": 1, "disagree": 0}}, "r²SCAN+rVV10 against r²SCAN": {"on_each_member's_sign": {"agree": 2, "disagree": 0}, "on_each_pair's_order": {"agree": 1, "disagree": 0}, "mean_difference": -0.13, "mean_absolute_difference_as_percent_of_the_mean_size": 1.5, "mean_absolute_difference_in_changes_between_members_as_percent_of_their_mean_size": 0.0}, "PBEsol against r²SCAN": {"on_each_member's_sign": {"agree": 2, "disagree": 0}, "on_each_pair's_order": {"agree": 1, "disagree": 0}, "mean_difference": -0.44, "mean_absolute_difference_as_percent_of_the_mean_size": 5.2, "mean_absolute_difference_in_changes_between_members_as_percent_of_their_mean_size": 2.4}, "RPBE against r²SCAN": {"on_each_member's_sign": {"agree": 2, "disagree": 0}, "on_each_pair's_order": {"agree": 1, "disagree": 0}, "mean_difference": 0.6, "mean_absolute_difference_as_percent_of_the_mean_size": 7.2, "mean_absolute_difference_in_changes_between_members_as_percent_of_their_mean_size": 1.3}}}, {"quantity": "the lasting energy of the relaxed slab and of all that left it, in eV", "methods_and_checks": ["Single points in VASP on structures from one r²SCAN trajectory for each member, counted from the slab at rest and the projectile far away. All the methods share those structures, and what an impact leaves is partly chance, so their agreement doesn't make a jump between members a trend. No such energy has been checked against a measurement. The periodic cells are small, which can change what leaves and the damage. Such cells were tested against much larger ones with Ar, on a learned potential. Where either cell lost an atom off its top, both lost as many in about 70%. The counts of broken bonds differed by 28% of their mean. Bonds are judged by distance."], "members": [{"member": "5 eV", "r²SCAN": -1.34, "r²SCAN+rVV10": -1.46, "PBEsol": -1.59, "RPBE": -1.12}, {"member": "25 eV", "r²SCAN": -1.12, "r²SCAN+rVV10": -1.18, "PBEsol": -0.79, "RPBE": -0.7}], "agreement": {"margin": 0.3, "all methods": {"on_each_member's_sign": {"agree": 2, "disagree": 0}, "on_each_pair's_order": {"agree": 0, "disagree": 0, "too_close_to_tell": 1}}, "r²SCAN+rVV10 against r²SCAN": {"on_each_member's_sign": {"agree": 2, "disagree": 0}, "on_each_pair's_order": {"agree": 0, "disagree": 0, "too_close_to_tell": 1}, "mean_difference": -0.09, "mean_absolute_difference_as_percent_of_the_mean_size": 7.3, "mean_absolute_difference_in_changes_between_members_as_percent_of_their_mean_size": null}, "PBEsol against r²SCAN": {"on_each_member's_sign": {"agree": 2, "disagree": 0}, "on_each_pair's_order": {"agree": 0, "disagree": 0, "too_close_to_tell": 1}, "mean_difference": 0.04, "mean_absolute_difference_as_percent_of_the_mean_size": 23.6, "mean_absolute_difference_in_changes_between_members_as_percent_of_their_mean_size": null}, "RPBE against r²SCAN": {"on_each_member's_sign": {"agree": 2, "disagree": 0}, "on_each_pair's_order": {"agree": 0, "disagree": 0, "too_close_to_tell": 1}, "mean_difference": 0.32, "mean_absolute_difference_as_percent_of_the_mean_size": 26.0, "mean_absolute_difference_in_changes_between_members_as_percent_of_their_mean_size": null}}}]}